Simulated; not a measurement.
{"formula": "Ba7Sc7F34", "space_group": "C2/m", "property": "Bader charges", "method": {"name": "r²SCAN, with Bader's analysis of the density", "program": "our DFT code", "known_error": "In our tests on over 100 crystals, our DFT code's and VASP's mean charges of an element differed by 0.01 e in the median, and by about 0.3 e at most, in perchlorates, where our DFT code's match a calculation with all the electrons."}, "notes": ["Sites are numbered by element in the order of the structure's list, and are given only where an element's atoms differ by 0.05 e or more.", "A Bader charge is not an oxidation state: in a salt it's usually smaller, and in an alloy it also counts how the atoms share the space.", "Our own script averages the atoms' charges, and gives any maximum of the density on a bond between two like atoms of a non-metal or metalloid to those atoms.", "The remaining notes are on the crystal's structure and ground state.", "r²SCAN can choose the wrong magnetic order, or give one to a crystal that really has none."], "caution": "The crystal's structure or ground state is in some doubt; see the notes after the results.", "values": {"mean_charges_e": {"Ba": 1.76, "Sc": 2.17, "F": -0.81}, "charges_of_unlike_sites_e": {"Sc1": 1.91, "Sc2": 2.22, "Sc3": 2.2}, "mean_basin_volumes_Å3": {"Ba": 24.1, "Sc": 8.5, "F": 15.6}}, "structure": {"cell": {"a": 17.226, "b": 11.656, "c": 7.916, "beta": 102.68}, "sites": [["Ba", "2a", 0, 0, 0], ["Ba", "4i", 0.2612, 0, 0.1241], ["Ba", "8j", 0.145, 0.302, 0.2896], ["Sc", "2d", 0, 0.5, 0.5], ["Sc", "4i", 0.1728, 0, 0.5332], ["Sc", "8j", 0.1073, 0.2429, 0.7961], ["F", "4i", 0.1158, 0, 0.2866], ["F", "4i", 0.2539, 0, 0.7625], ["F", "4i", 0.431, 0, 0.6818], ["F", "8j", 0.0059, 0.2053, 0.1993], ["F", "8j", 0.0806, 0.3646, 0.6061], ["F", "8j", 0.1051, 0.1255, 0.6012], ["F", "8j", 0.1225, 0.371, 0.968], ["F", "8j", 0.1333, 0.1268, 0.9914], ["F", "8j", 0.2235, 0.2628, 0.8048], ["F", "8j", 0.2406, 0.1211, 0.455]], "relaxed_in": "r²SCAN", "starting_structure": "a guess, made by putting other elements into another crystal's structure, and relaxing or resizing it with learned potentials"}, "ground_state": {"method": "r²SCAN", "program": "our DFT code", "energy_above_hull_meV_per_atom": 40, "magnetic_order": "ferromagnetic", "kind_of_order_is_decided_in_this_method": false}, "notes_on_the_results": {"notes": ["The remaining notes are on the crystal's structure and ground state.", "The magnetic order is undecided, since the lowest states are too close to rank with confidence. The spins lie 7.9 Å or more apart and hardly couple, so they would be paramagnetic at all but the lowest temperatures.", "Without a U, the gap in r²SCAN of a compound with moments on an open d shell can be several times too narrow."]}, "run_times": {"this_property": ["Our DFT code, r²SCAN single point with Bader charges (48 atoms, 64 k-points, spin-polarised): 3.4 min on 16 vCPUs (AMD EPYC)."]}}